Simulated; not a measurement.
{"formula": "LaMn6As4", "space_group": "P-6m2", "property": "a calculation that gave no result", "of": {"calculation": "magnetocrystalline anisotropy", "settings": {"functional": "r2SCAN", "self-consistent": false}}, "method": {"name": "magnetocrystalline anisotropy, for the crystal as relaxed in r²SCAN", "program": "dft"}, "notes": ["The remaining notes are on the crystal's structure and ground state.", "r²SCAN can give a metal moments that are too large, or that the real one lacks, and can choose the wrong order.", "r²SCAN's large moments on Mn made several metals' volumes over 5% too large in our tests."], "caution": "The crystal's structure or ground state is in some doubt; see the notes after the results.", "structure": {"cell": {"a": 7.537, "c": 3.919}, "sites": [["La", "1a", 0, 0, 0], ["Mn", "3j", 0.5378, 0.4622, 0], ["Mn", "3k", 0.2071, 0.7929, 0.5], ["As", "1c", "1/3", "2/3", 0], ["As", "3k", 0.8195, 0.1805, 0.5]], "relaxed_in": "r²SCAN", "starting_structure": "a guess, made by putting other elements into a known structure and scaling its cell"}, "ground_state": {"method": "r²SCAN", "program": "dft", "energy_above_hull_meV_per_atom": 94, "magnetic_order": "ferrimagnetic"}, "notes_on_the_results": {"notes": ["The anisotropy is not settled, since the spins' response to spin–orbit coupling comes out unstable. An unstable response may be the method's fault, or the calculated collinear order may be no minimum.", "The remaining notes are on the crystal's structure and ground state.", "A non-collinear magnetic order, of which none was calculated, is likely to be lower.", "In its magnetic order, a distortion strains the crystal by up to 0.4% and shifts atoms by up to 0.03 Å, which is averaged out in the structure that is given."]}, "run_times": {"this_calculation": ["r²SCAN single point with force-theorem magnetic anisotropy, stopped by an error, 3 runs (11 atoms, 250 k-points, spin-polarised): 90 s to 2.7 min each on 16 vCPUs (AMD EPYC), summing to 5.9 min."]}}